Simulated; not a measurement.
{"step": "SiClF* → SiCl* + F*", "face": "Mo₃Si(110)", "method": "r²SCAN+rVV10 single points in two plane-wave PAW programs, our DFT code and VASP 6.6.1 (at 600 eV, mostly on its GW or hard potentials, with real-space projectors and from a rough start in RPBE), on a saddle and the minima on its two sides, as rev-vdW-DF2 made them from a learned potential's path. They share the slab of 72 atoms, the k-mesh and the smearing. Both values are without spin, so that they can be compared. rev-vdW-DF2 found no moment at the saddle, though r²SCAN may have a lower, magnetic state. The minima needn't be the lowest states of the reactants and products, and a star marks what is adsorbed. This tests the programs, and says nothing of the functional's own error.", "bonded": {"before": "Si to 2 Mo and 2 Si", "top": "F to 1 Si; Si to 2 Mo and 2 Si", "after": "F to 1 Si; Si to 2 Mo and 2 Si"}, "top_above_the_minimum_before_it_eV": {"our DFT code": 0.267, "VASP": 0.267, "difference": "0.000 eV, 0.0% of their mean size"}, "top_above_the_minimum_after_it_eV": {"our DFT code": 0.468, "VASP": 0.474, "difference": "0.006 eV, 1.3% of their mean size"}, "run_times": ["r²SCAN+rVV10 single point on a slab in our DFT code, with a search for lower electronic states, 3 runs (75 atoms): 169 to 208 s each on 16 vCPUs (AMD EPYC)."]}